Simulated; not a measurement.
{"formula": "In11Te16", "space_group": "P-4m2", "property": "Bader charges", "method": {"name": "r²SCAN+rVV10, with Bader's analysis of the density", "program": "our DFT code", "known_error": "In our tests on over 100 crystals, our DFT code's and VASP's mean charges of an element differed by 0.01 e in the median, and by about 0.3 e at most, in perchlorates, where our DFT code's match a calculation with all the electrons."}, "notes": ["Sites are numbered by element in the order of the structure's list, and are given only where an element's atoms differ by 0.05 e or more.", "A Bader charge is not an oxidation state: in a salt it's usually smaller, and in an alloy it also counts how the atoms share the space.", "Our own script averages the atoms' charges, and gives any maximum of the density on a bond between two like atoms of a non-metal or metalloid to those atoms.", "Electrons between the atoms, as in an electride, count as an atom's unless the density has a maximum there.", "The values leave out spin–orbit coupling."], "values": {"mean_charges_e": {"In": 0.89, "Te": -0.61}, "charges_of_unlike_sites_e": {"In1": 0.82, "In2": 0.8, "In3": 0.91, "In4": 0.92, "Te1": -0.62, "Te2": -0.64, "Te3": -0.55, "Te4": -0.63}, "mean_basin_volumes_Å3": {"In": 21.5, "Te": 41.8}}, "structure": {"cell": {"a": 8.623, "c": 12.188}, "sites": [["In", "1a", 0, 0, 0], ["In", "2g", 0, 0.5, 0.2563], ["In", "4j", 0.2776, 0, 0.381], ["In", "4k", 0.2562, 0.5, 0.8575], ["Te", "4j", 0.2244, 0, 0.6206], ["Te", "4j", 0.2661, 0, 0.1331], ["Te", "4k", 0.2527, 0.5, 0.6213], ["Te", "4k", 0.2609, 0.5, 0.112]], "relaxed_in": "r²SCAN+rVV10", "starting_structure": "a guess, made by putting other elements into another crystal's structure, and relaxing or resizing it with learned potentials"}, "ground_state": {"method": "r²SCAN+rVV10", "program": "our DFT code", "energy_above_hull_meV_per_atom": 62, "magnetic_order": "none"}, "run_times": {"this_property": ["Our DFT code, r²SCAN+rVV10 single point with Bader charges (27 atoms, 96 k-points): 32 s on 16 vCPUs (AMD EPYC)."]}}